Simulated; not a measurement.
{"material": "I4₁md TaAs(101) on F-43m InAs(110)", "family": "metals on semiconductors and insulators", "design": {"substrate": "InAs", "film": "TaAs", "fit": 1}, "method": "One abrupt interface between two stoichiometric slabs in vacuum, at 0 K, with the film strained to the substrate. Indices are on the axes of each space group's standard setting. Each crystal was relaxed beforehand in r²SCAN+rVV10 in VASP. The learned potential PET-MAD ranked its faces and endings, and with D3 chose the arrangement, and but for magnetic metals and some other magnets set the film's thinning and inner displacements and each slab's far face, which DFT holds as they are. r²SCAN+rVV10 in our DFT code (PAW, 480 eV, dipole correction) relaxed up to 6 Å on each side of the interface, and the same atoms of each slab alone, for up to three pairs of endings. The values are those of the pair with the highest work of separation less the cost of its two cuts, which is the potential's less what the bare slabs gain in DFT. Band edges are those of the unstrained bulk crystals in HSE06, plus any spin–orbit shift from r²SCAN in VASP, lined up by the atoms' potentials in each slab's middle, and followed to the interface along any field there.", "check_against_measurements": {"summary": "The barriers were compared with published measurements on 249 pairs, whatever face was measured and with a pair's two barriers related by its measured gap, and were 0.45 eV off for electrons and 0.53 for holes (root mean square), with the largest misses on wide gaps. Their differences between two substrates under one metal beat predicting none, though for electrons only narrowly without the gaps of over 5 eV, but those between two metals on one substrate didn't: they were 0.44 eV off against 0.38, though 70% of those measured at 0.2 eV or more had the right sign. The works were compared with those of 62 pairs, mostly from liquid drops on ceramics or glass and then raised by 28% (the median by which the solid metals' calculated surface energies exceed their liquids' measured surface tensions), and were 0.76 J/m² too high on average, most of all on nitrides, SiC and diamond, and their differences were worse than predicting none (1.04 against 0.54 J/m²). The dipole is unchecked. Where two metals' barriers were calculated to differ by 0.65 eV or more, the measured difference was typically a third of that, so a ranking of metals is the calculation's, and may not hold in real contacts. The 25 electron barriers that were calculated at 0.6 eV or less, with 1.5 eV or more for holes, were 0.5 eV too low on average. About a fifth of the library was added after this comparison: most of its magnets, ordered alloys and semimetals, every crystal of over 24 atoms, and those with Pr, Nd or a noble gas. Eleven electron barriers with those metals, seven of them Cr's, were then 0.77 eV off, or 0.43 without Cr on BN, which was 2.2 eV too low. Three more were stopped unfinished.", "properties": {"electron barrier": {"bar": "missed, with an error in a change of substrate of 0.63 eV, against a bar of 0.40 and 1.31 for predicting no change", "least_change_taken_as_resolved": "0.65 eV"}, "hole barrier": {"bar": "missed, with an error in a change of substrate of 0.80 eV, against a bar of 0.40 and 1.71 for predicting no change", "least_change_taken_as_resolved": "0.8 eV"}}, "failed": {"a barrier's change between two metals on one substrate": "an error of 0.44 eV, against a bar of 0.40 and 0.38 for predicting no change", "work of separation": "an error in a change of 1.04 J/m², against a bar of 0.45 and 0.54 for predicting no change"}}, "known_limit": "Against measurements of liquid metals on crystals with a gap, this method's works of separation did worse than predicting no change. They are those of ideal, clean faces, and can be many times the measured ones, above all on diamond, SiC and nitrides. Our DFT code often warns that a k-mesh, which is shifted off Γ, lacks the crystal's symmetry. For 107 bulk crystals with that warning, the HSE06 gaps were within 0.1 eV of VASP's. Its effect on the slabs is untested.", "warnings": ["Nothing tests how far the two crystals would react in time, or whether this interface could be grown. Other faces, endings or oxygen contents can give very different values."], "caution": "Some of these results are doubtful; see the notes after them.", "substrate": {"formula": "InAs", "space_group": "F-43m", "lattice_lengths_A": [6.088, 6.088, 6.088], "face": "(110)", "cells_in_the_ending": 1, "outer_planes_before_relaxing": "InAs, InAs at 2.2 Å", "on_the_relaxed_bare_face": "each element's outermost atom lies at a depth of 0.0 Å for As and 0.7 Å for In", "hse06_gap_eV": 0.29, "r2scan_rvv10_gap_without_spin_orbit_coupling_eV": 0.12, "spin_orbit_coupling_included": true, "bare_ionisation_energy_eV": 5.13, "bare_electron_affinity_eV": 4.84}, "film": {"formula": "TaAs", "space_group": "I4_1md", "lattice_lengths_A": [3.437, 3.437, 11.67], "face": "(101)", "cells_in_the_ending": 1, "outer_planes_before_relaxing": "As, Ta at 0.6 Å, Ta at 1.4 Å, As at 2.5 Å", "on_the_relaxed_bare_face": "each element's outermost atom lies at a depth of 0.0 Å for As and 0.8 Å for Ta", "note": "The lattice lengths are the unstrained crystal's, and the bare levels the strained film's.", "bare_work_function_eV": 4.69}, "fit": "5 cells of TaAs(101) on 4 of InAs(110), with [15-1] along [1-1-1], in 104.8 Å² and 168 atoms; the film is strained by +0.2% and +0.1% in the plane and +0.1% along its normal", "values": {"electron_barrier_eV": -0.38, "hole_barrier_eV": 0.67, "work_of_separation_J_per_m2": 1.84, "shortest_distance_across_A": 2.61, "interface_dipole_eV": 0.24}, "standard_errors": {"electron_barrier_eV": 0.38, "hole_barrier_eV": 0.38, "interface_dipole_eV": 0.38}, "definitions": {"electron_barrier_eV": "The substrate's conduction edge less the Fermi level.", "hole_barrier_eV": "The Fermi level less the substrate's valence edge.", "work_of_separation_J_per_m2": "The energy to part the interface into two relaxed slabs, with the film still strained.", "shortest_distance_across_A": "The shortest distance between an atom of the substrate and one of the film.", "interface_dipole_eV": "How far joining raises the film's levels against the substrate's, from where a common vacuum level puts them.", "standard_errors": "Rough allowances for tied endings, a field in a slab, charge in r²SCAN's bands or a semimetal's gap on the k-mesh. They aren't statistical, and leave out the method's own error."}, "search": ["the learned potential PET-MAD, with D3's dispersion, relaxed 32 placings of 2 pairs of endings, and has a work of separation of 2.06 J/m² for this one", "InAs ends, before relaxing and in one cell of its face, in InAs, InAs at 2.2 Å", "TaAs ends, before relaxing and in one cell of its face, in As, Ta at 0.6 Å, Ta at 1.4 Å, As at 2.5 Å"], "other_endings": ["in the same DFT with TaAs ending in As, As at 0.8 Å, Ta at 1.4 Å, Ta at 2.2 Å, which ranks 0.97 J/m² behind: electron barrier −0.56 eV, hole barrier 0.85 eV, dipole +1.18 eV and work of separation 1.00 J/m², with a bare work function of 5.46 eV for TaAs and As–As nearest across (its joined cell's furthest atom, of In, moved 0.51 Å; less sure, for charge in r²SCAN's own bands and a negative barrier)"], "bonding": "shortest distance across 2.61 Å (Ta–As, the film's atom first); contacts within 1.17 times their covalent radii and 0.7 Å of both atoms' shortest: Ta–As 11.4 per nm² at 2.61–2.77 Å, As–In 4.8 per nm² at 2.73–2.97 Å, Ta–In 5.7 per nm² at 2.77–3.12 Å", "structure": {"cell_A": [[8.609, 6.088, 0.0], [-8.609, 6.088, 0.0], [0.0, 0.0, 50.4]], "symbols": "In As In As In As In As In As In As In As In As In As In As In As In As In As In As In As In As In As In As In As In As In As In As In As In As In As In As In As In As In As In As In As In As In As In As In As In As In As In As In As In As In As In As In As In As As Ta Ta As As Ta Ta As As Ta Ta As As Ta Ta As As Ta Ta As As Ta Ta As As Ta Ta As As Ta Ta As As Ta Ta As As Ta Ta As As Ta Ta As As Ta Ta As As Ta Ta As As Ta Ta As As Ta Ta As As Ta Ta As As Ta Ta As As Ta Ta As As Ta Ta As As Ta Ta As", "substrate_atoms": 88, "positions_from_the_learned_potential_A": [[-4.3, 6.52, 8.08], [-2.15, 7.81, 7.34], [-2.14, 9.12, 9.65], [4.31, 4.55, 9.78], [-4.3, 6.11, 11.93], [-2.15, 7.64, 11.87], [-2.15, 9.13, 14.05], [4.3, 4.57, 14.05], [8.61, 6.09, 16.2], [-2.15, 7.61, 16.2], [-2.15, 9.13, 18.35], [-0.0, 10.65, 18.35], [-4.3, 6.09, 20.5], [-2.15, 7.61, 20.5], [-2.15, 9.13, 22.66], [4.3, 4.57, 22.66], [-4.37, 6.21, 24.66], [-2.11, 7.5, 24.71], [-2.0, 8.9, 26.88], [4.33, 4.22, 26.59], [-5.07, 6.07, 28.56], [-3.81, 8.18, 29.78], [0.0, 0.43, 8.08], [2.16, 1.72, 7.34], [2.16, 3.03, 9.65], [0.01, 4.55, 9.78], [0.0, 0.02, 11.93], [2.16, 1.55, 11.87], [2.15, 3.04, 14.05], [0.0, 4.57, 14.05], [4.3, 6.09, 16.2], [-6.46, 7.61, 16.2], [2.15, 3.04, 18.35], [4.3, 4.57, 18.35], [0.0, 0.0, 20.5], [2.15, 1.52, 20.5], [2.15, 3.04, 22.66], [0.0, 4.57, 22.66], [0.0, 0.17, 24.63], [2.12, 1.65, 24.93], [1.88, 3.2, 27.15], [-0.03, 4.93, 27.29], [8.28, 5.87, 28.58], [1.27, 2.18, 29.71], [0.0, 6.52, 8.08], [2.16, 7.81, 7.34], [2.16, 9.12, 9.65], [0.01, 10.64, 9.78], [0.0, 6.11, 11.93], [2.16, 7.64, 11.87], [2.15, 9.13, 14.05], [0.0, 10.65, 14.05], [-4.3, 6.09, 16.2], [2.15, 7.61, 16.2], [2.15, 9.13, 18.35], [-4.3, 4.57, 18.35], [0.0, 6.09, 20.5], [2.15, 7.61, 20.5], [2.15, 9.13, 22.66], [0.0, 10.65, 22.66], [0.02, 5.94, 24.87], [2.13, 7.56, 24.87], [2.27, 9.04, 27.06], [0.11, 10.54, 26.53], [-0.83, 8.31, 29.37], [2.66, 8.22, 29.7], [4.31, 6.52, 8.08], [-2.15, 1.72, 7.34], [-2.14, 3.03, 9.65], [-4.3, 4.55, 9.78], [4.31, 6.11, 11.93], [-2.15, 1.55, 11.87], [-2.15, 3.04, 14.05], [-4.3, 4.57, 14.05], [-0.0, 6.09, 16.2], [6.46, 7.61, 16.2], [-2.15, 3.04, 18.35], [-0.0, 4.57, 18.35], [4.3, 6.09, 20.5], [-2.15, 1.52, 20.5], [-2.15, 3.04, 22.66], [-4.3, 4.57, 22.66], [4.33, 6.14, 24.74], [-2.16, 1.62, 24.98], [-2.01, 3.23, 27.18], [-4.27, 4.55, 26.69], [4.47, 5.7, 28.61], [-2.32, 2.21, 29.7], [-4.04, 4.43, 43.06], [2.86, 6.54, 41.75], [2.86, 10.1, 41.09], [4.58, 8.15, 40.58], [-4.03, 5.33, 39.6], [2.86, 7.72, 38.59], [-5.75, 4.91, 37.72], [-4.03, 3.03, 37.2], [-4.03, 6.32, 36.37], [2.86, 8.69, 35.28], [-5.76, 5.87, 34.47], [-4.03, 3.98, 33.88], [2.87, 7.27, 33.1], [2.83, 9.59, 31.95], [4.57, 6.9, 31.11], [-4.02, 4.9, 30.74], [-0.6, 4.43, 43.06], [6.31, 6.54, 41.75], [-2.31, 4.02, 41.09], [-0.58, 2.06, 40.58], [-0.59, 5.33, 39.6], [-2.31, 1.63, 38.59], [-2.31, 4.91, 37.72], [-0.58, 3.03, 37.2], [-0.59, 6.32, 36.37], [-2.3, 2.6, 35.27], [-2.31, 5.87, 34.46], [-0.58, 4.0, 33.89], [6.3, 7.28, 33.08], [-2.25, 3.55, 31.93], [-0.56, 0.85, 31.12], [-0.58, 5.03, 30.55], [2.85, 4.43, 43.06], [-7.47, 6.54, 41.75], [1.14, 4.02, 41.09], [2.86, 2.06, 40.58], [2.86, 5.33, 39.6], [1.14, 1.63, 38.59], [1.14, 4.91, 37.72], [2.86, 3.03, 37.2], [2.86, 6.32, 36.37], [1.14, 2.61, 35.28], [1.15, 5.87, 34.47], [2.86, 4.0, 33.87], [1.13, 1.21, 33.1], [1.11, 3.55, 31.91], [-5.72, 6.85, 31.2], [2.82, 4.95, 30.63], [1.13, 10.52, 43.06], [-0.58, 6.54, 41.75], [-0.58, 10.1, 41.09], [1.14, 8.15, 40.58], [-7.47, 5.33, 39.6], [-0.58, 7.72, 38.59], [-0.58, 10.99, 37.72], [1.14, 9.12, 37.2], [-7.47, 6.32, 36.37], [-0.59, 8.7, 35.3], [8.02, 5.88, 34.45], [1.14, 10.08, 33.91], [-0.57, 7.29, 33.15], [-0.57, 9.63, 32.01], [1.11, 6.83, 31.25], [1.14, 11.02, 30.67], [-2.32, 10.52, 43.06], [-4.02, 6.54, 41.75], [4.58, 4.02, 41.09], [-2.3, 8.15, 40.58], [6.3, 5.33, 39.6], [-4.03, 7.72, 38.59], [4.58, 4.91, 37.72], [-2.31, 9.12, 37.2], [6.3, 6.32, 36.37], [-4.03, 8.71, 35.29], [4.59, 5.88, 34.46], [-2.31, 10.09, 33.9], [-4.06, 7.29, 33.15], [4.6, 3.53, 31.94], [-2.32, 6.73, 31.36], [6.37, 4.93, 30.6]], "relaxed_positions_A": [[-4.3, 6.52, 8.08], [-2.15, 7.81, 7.34], [-2.14, 9.12, 9.65], [4.31, 4.55, 9.78], [-4.3, 6.11, 11.93], [-2.15, 7.64, 11.87], [-2.15, 9.13, 14.05], [4.3, 4.57, 14.05], [8.61, 6.09, 16.2], [-2.15, 7.61, 16.2], [-2.15, 9.13, 18.35], [0.0, 10.65, 18.35], [-4.3, 6.09, 20.5], [-2.15, 7.61, 20.5], [-2.15, 9.13, 22.66], [4.3, 4.57, 22.66], [-4.37, 6.19, 24.69], [-2.11, 7.5, 24.7], [-1.96, 8.9, 26.91], [4.35, 4.25, 26.63], [-5.13, 6.18, 28.53], [-3.78, 8.19, 29.82], [0.0, 0.43, 8.08], [2.16, 1.72, 7.34], [2.16, 3.03, 9.65], [0.01, 4.55, 9.78], [0.0, 0.02, 11.93], [2.16, 1.55, 11.87], [2.15, 3.04, 14.05], [0.0, 4.57, 14.05], [4.3, 6.09, 16.2], [-6.46, 7.61, 16.2], [2.15, 3.04, 18.35], [4.3, 4.57, 18.35], [0.0, 0.0, 20.5], [2.15, 1.52, 20.5], [2.15, 3.04, 22.66], [0.0, 4.57, 22.66], [0.02, 0.19, 24.64], [2.14, 1.68, 24.93], [1.89, 3.24, 27.19], [-0.03, 5.0, 27.31], [8.25, 5.96, 28.54], [1.29, 2.14, 29.71], [0.0, 6.52, 8.08], [2.16, 7.81, 7.34], [2.16, 9.12, 9.65], [0.01, 10.64, 9.78], [0.0, 6.11, 11.93], [2.16, 7.64, 11.87], [2.15, 9.13, 14.05], [0.0, 10.65, 14.05], [-4.3, 6.09, 16.2], [2.15, 7.61, 16.2], [2.15, 9.13, 18.35], [-4.3, 4.57, 18.35], [0.0, 6.09, 20.5], [2.15, 7.61, 20.5], [2.15, 9.13, 22.66], [0.0, 10.65, 22.66], [0.03, 5.94, 24.88], [2.14, 7.57, 24.86], [2.25, 9.04, 27.09], [0.11, 10.57, 26.52], [-0.82, 8.36, 29.39], [2.61, 8.21, 29.72], [4.31, 6.52, 8.08], [-2.15, 1.72, 7.34], [-2.14, 3.03, 9.65], [-4.3, 4.55, 9.78], [4.31, 6.11, 11.93], [-2.15, 1.55, 11.87], [-2.15, 3.04, 14.05], [-4.3, 4.57, 14.05], [0.0, 6.09, 16.2], [6.46, 7.61, 16.2], [-2.15, 3.04, 18.35], [0.0, 4.57, 18.35], [4.3, 6.09, 20.5], [-2.15, 1.52, 20.5], [-2.15, 3.04, 22.66], [-4.3, 4.57, 22.66], [4.34, 6.13, 24.76], [-2.16, 1.65, 24.98], [-1.99, 3.26, 27.22], [-4.29, 4.56, 26.74], [4.47, 5.85, 28.59], [-2.31, 2.16, 29.71], [-4.04, 4.41, 43.1], [2.86, 6.52, 41.8], [2.86, 10.09, 41.14], [4.58, 8.13, 40.62], [-4.03, 5.31, 39.65], [2.86, 7.7, 38.63], [-5.75, 4.89, 37.77], [-4.03, 3.01, 37.25], [-4.03, 6.3, 36.42], [2.86, 8.67, 35.31], [-5.76, 5.85, 34.51], [-4.04, 3.97, 33.91], [2.87, 7.25, 33.12], [2.83, 9.58, 31.99], [4.55, 6.87, 31.16], [-4.06, 4.88, 30.67], [-0.6, 4.41, 43.1], [6.3, 6.52, 41.8], [-2.31, 4.0, 41.14], [-0.59, 2.04, 40.62], [-0.59, 5.31, 39.65], [-2.31, 1.62, 38.63], [-2.31, 4.89, 37.77], [-0.59, 3.01, 37.25], [-0.59, 6.3, 36.42], [-2.31, 2.58, 35.3], [-2.31, 5.85, 34.51], [-0.58, 3.98, 33.91], [6.3, 7.26, 33.09], [-2.29, 3.53, 31.95], [-0.56, 0.8, 31.15], [-0.58, 4.98, 30.58], [2.85, 4.41, 43.1], [-7.47, 6.52, 41.8], [1.13, 4.0, 41.14], [2.86, 2.04, 40.62], [2.86, 5.31, 39.65], [1.14, 1.62, 38.63], [1.14, 4.89, 37.77], [2.86, 3.01, 37.25], [2.85, 6.3, 36.42], [1.13, 2.59, 35.31], [1.14, 5.85, 34.5], [2.86, 3.98, 33.92], [1.13, 1.19, 33.12], [1.14, 3.53, 31.95], [-5.71, 6.81, 31.25], [2.85, 4.93, 30.62], [1.12, 10.5, 43.1], [-0.58, 6.52, 41.8], [-0.59, 10.09, 41.14], [1.14, 8.13, 40.62], [-7.48, 5.31, 39.65], [-0.59, 7.7, 38.63], [-0.59, 10.98, 37.77], [1.14, 9.1, 37.25], [-7.48, 6.3, 36.42], [-0.59, 8.68, 35.34], [8.02, 5.87, 34.49], [1.14, 10.07, 33.94], [-0.58, 7.28, 33.18], [-0.57, 9.6, 32.06], [1.08, 6.77, 31.3], [1.11, 10.98, 30.63], [-2.32, 10.5, 43.1], [-4.03, 6.52, 41.8], [4.58, 4.0, 41.14], [-2.31, 8.13, 40.62], [6.3, 5.31, 39.65], [-4.03, 7.7, 38.63], [4.58, 4.89, 37.77], [-2.31, 9.1, 37.25], [6.3, 6.3, 36.42], [-4.03, 8.68, 35.33], [4.58, 5.86, 34.49], [-2.31, 10.08, 33.93], [-4.06, 7.28, 33.18], [4.59, 3.51, 32.0], [-2.32, 6.7, 31.4], [6.37, 4.9, 30.59]], "largest_force_eV_per_A": 0.039}, "notes_on_the_results": {"warnings": ["r²SCAN all but closes InAs's gap, so its edges are less sure.", "The Fermi level has reached r²SCAN's own conduction band, whose carriers hold it back, so the barriers are less sure. The edges are read just behind the relaxed atoms.", "A negative barrier's size isn't reliable, since the edges were corrected after the charge had settled, and the k-mesh misses the band's extremum. It means that there is little or no barrier, and that the other is about the gap.", "TaAs has few states at its Fermi level, which its faces, strain or doping can therefore move, and it's calculated without spin–orbit coupling.", "The joined cell has rearranged, moving an atom of In in InAs by 2.4 Å, and another search could end elsewhere.", "The crystals have begun to react or mix, and the values include that. These atoms have lost at least half of their shortest bonds to their own crystal, and are bonded to the other: 1 In of InAs (from As to Ta)."]}, "run_times": ["structure search with the learned potential PET-MAD and D3 (168 atoms): 253 s on 16 vCPUs (AMD EPYC).", "r²SCAN+rVV10 potentials and edges of a bulk crystal in our DFT code (2 atoms): 4 s on 16 vCPUs (AMD EPYC).", "HSE06 band edges of a bulk crystal in our DFT code (2 atoms): 6 s on 16 vCPUs (AMD EPYC).", "r²SCAN+rVV10 relaxation of a slab in our DFT code, 5 runs (80 to 168 atoms): 103 to 786 s each on 16 vCPUs (Intel Xeon).", "r²SCAN+rVV10 single point of a slab in our DFT code, 2 runs (168 atoms): 482 to 601 s each on 60 vCPUs (Intel Xeon).", "r²SCAN+rVV10 single point of a slab in our DFT code, 3 runs (80 to 88 atoms): 93 to 188 s each on 16 vCPUs (AMD EPYC, Intel Xeon)."]}